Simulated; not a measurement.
{"series": "Adsorption of HNMe2 on β-Ga₂O₃(010)", "what_changes": "how the surface is ended", "about": "These values are gathered from the members' own records, and the series may have further members that aren't given here. A pair of members is compared in the methods that have both. The methods disagree on it if two put it in opposite orders, each by more than any stated margin, and it's otherwise too close to tell if one is within that margin. Signs are counted likewise. A percentage is null where the mean size is within the margin. Agreement between methods doesn't show that they're right.", "quantities": [{"quantity": "adsorption energy, in eV", "methods_and_checks": ["Plane-wave PAW DFT, with one adsorbate in a periodic slab's cell. A learned potential proposed the poses, r²SCAN+rVV10 relaxed the best, and the other functionals took its lowest structure, which they relaxed again on metals and left as it was elsewhere, so another form may be lower in them. Each value is for the lowest structure found in which the adsorbate stays whole, counted from the clean slab and the free adsorbate, and is negative for binding. A member that reacted in every start, or in effect in its lowest structure, is missing. Reactions weren't searched for and no barrier was calculated, so a member with no remark on a lower product may be only metastable too. Members can also differ in their cell, as each one's coverage shows, and unlike surfaces in their slab's thickness and in how fully they're ended."], "members": [{"member": "bare β-Ga₂O₃(010)", "note": "0.7 per nm²; N bonded to the surface's Ga at 2.01 Å, hydrogen-bonded; counted from a metastable form of the clean slab", "r²SCAN+rVV10": -2.33, "rev-vdW-DF2": -2.08, "RPBE-D3": -1.95, "HSE06-D3": -2.24, "ωB97M-V": -2.32}, {"member": "fluorinated β-Ga₂O₃(010), with 2.9 terminal F and 8.7 bridging F per nm²", "note": "0.7 per nm²; N bonded to the surface's Ga at 2.03 Å, hydrogen-bonded; counted from a metastable form of the clean slab; its class is unchecked against measurements", "r²SCAN+rVV10": -2.31, "rev-vdW-DF2": -2.09, "RPBE-D3": -1.91, "HSE06-D3": -2.2, "ωB97M-V": -2.27}, {"member": "hydroxylated β-Ga₂O₃(010), with 5.8 terminal OH and 5.8 bridging OH per nm²", "note": "0.7 per nm²; N bonded to the surface's Ga at 2.17 Å, hydrogen-bonded; counted from a metastable form of the clean slab; its class is unchecked against measurements", "r²SCAN+rVV10": -1.32, "rev-vdW-DF2": -1.1, "RPBE-D3": -1.1, "HSE06-D3": -1.18, "ωB97M-V": -1.31}], "agreement": {"margin": 0.05, "all methods": {"on_each_member's_sign": {"agree": 3, "disagree": 0}, "on_each_pair's_order": {"agree": 2, "disagree": 0, "too_close_to_tell": 1}}, "rev-vdW-DF2 against r²SCAN+rVV10": {"on_each_member's_sign": {"agree": 3, "disagree": 0}, "on_each_pair's_order": {"agree": 2, "disagree": 0, "too_close_to_tell": 1}, "mean_difference": 0.23, "mean_absolute_difference_as_percent_of_the_mean_size": 11.6, "mean_absolute_difference_in_changes_between_members_as_percent_of_their_mean_size": 3.0}, "RPBE-D3 against r²SCAN+rVV10": {"on_each_member's_sign": {"agree": 3, "disagree": 0}, "on_each_pair's_order": {"agree": 2, "disagree": 0, "too_close_to_tell": 1}, "mean_difference": 0.333, "mean_absolute_difference_as_percent_of_the_mean_size": 16.8, "mean_absolute_difference_in_changes_between_members_as_percent_of_their_mean_size": 17.8}, "HSE06-D3 against r²SCAN+rVV10": {"on_each_member's_sign": {"agree": 3, "disagree": 0}, "on_each_pair's_order": {"agree": 2, "disagree": 0, "too_close_to_tell": 1}, "mean_difference": 0.113, "mean_absolute_difference_as_percent_of_the_mean_size": 5.7, "mean_absolute_difference_in_changes_between_members_as_percent_of_their_mean_size": 5.0}, "ωB97M-V against r²SCAN+rVV10": {"on_each_member's_sign": {"agree": 3, "disagree": 0}, "on_each_pair's_order": {"agree": 2, "disagree": 0, "too_close_to_tell": 1}, "mean_difference": 0.02, "mean_absolute_difference_as_percent_of_the_mean_size": 1.0, "mean_absolute_difference_in_changes_between_members_as_percent_of_their_mean_size": 3.0}}}]}